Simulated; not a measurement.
{"material": "P4₂/mnm RuO₂(101) on I4₁/a SrZnF₄(101)", "family": "metals on semiconductors and insulators", "design": {"substrate": "SrZnF4", "film": "RuO2", "fit": 1}, "method": "One abrupt interface between two stoichiometric slabs in vacuum, at 0 K, with the film strained to the substrate. Indices are on the axes of each space group's standard setting. Each crystal was relaxed beforehand in r²SCAN+rVV10 in VASP. The learned potential PET-MAD ranked its faces and endings, and with D3 chose the arrangement, and but for magnetic metals and some other magnets set the film's thinning and inner displacements and each slab's far face, which DFT holds as they are. r²SCAN+rVV10 in our DFT code (PAW, 480 eV, dipole correction) relaxed up to 6 Å on each side of the interface, and the same atoms of each slab alone, for up to three pairs of endings. The values are those of the pair with the highest work of separation less the cost of its two cuts, which is the potential's less what the bare slabs gain in DFT. Band edges are those of the unstrained bulk crystals in HSE06, plus any spin–orbit shift from r²SCAN in VASP, lined up by the atoms' potentials in each slab's middle, and followed to the interface along any field there.", "check_against_measurements": {"summary": "The barriers were compared with published measurements on 249 pairs, whatever face was measured and with a pair's two barriers related by its measured gap, and were 0.45 eV off for electrons and 0.53 for holes (root mean square), with the largest misses on wide gaps. Their differences between two substrates under one metal beat predicting none, though for electrons only narrowly without the gaps of over 5 eV, but those between two metals on one substrate didn't: they were 0.44 eV off against 0.38, though 70% of those measured at 0.2 eV or more had the right sign. The works were compared with those of 62 pairs, mostly from liquid drops on ceramics or glass and then raised by 28% (the median by which the solid metals' calculated surface energies exceed their liquids' measured surface tensions), and were 0.76 J/m² too high on average, most of all on nitrides, SiC and diamond, and their differences were worse than predicting none (1.04 against 0.54 J/m²). The dipole is unchecked. Where two metals' barriers were calculated to differ by 0.65 eV or more, the measured difference was typically a third of that, so a ranking of metals is the calculation's, and may not hold in real contacts. The 25 electron barriers that were calculated at 0.6 eV or less, with 1.5 eV or more for holes, were 0.5 eV too low on average. About a fifth of the library was added after this comparison: most of its magnets, ordered alloys and semimetals, every crystal of over 24 atoms, and those with Pr, Nd or a noble gas. Eleven electron barriers with those metals, seven of them Cr's, were then 0.77 eV off, or 0.43 without Cr on BN, which was 2.2 eV too low. Three more were stopped unfinished.", "properties": {"electron barrier": {"bar": "missed, with an error in a change of substrate of 0.63 eV, against a bar of 0.40 and 1.31 for predicting no change", "least_change_taken_as_resolved": "0.65 eV"}, "hole barrier": {"bar": "missed, with an error in a change of substrate of 0.80 eV, against a bar of 0.40 and 1.71 for predicting no change", "least_change_taken_as_resolved": "0.8 eV"}}, "failed": {"a barrier's change between two metals on one substrate": "an error of 0.44 eV, against a bar of 0.40 and 0.38 for predicting no change", "work of separation": "an error in a change of 1.04 J/m², against a bar of 0.45 and 0.54 for predicting no change"}}, "known_limit": "Against measurements of liquid metals on crystals with a gap, this method's works of separation did worse than predicting no change. They are those of ideal, clean faces, and can be many times the measured ones, above all on diamond, SiC and nitrides. Our DFT code often warns that a k-mesh, which is shifted off Γ, lacks the crystal's symmetry. For 107 bulk crystals with that warning, the HSE06 gaps were within 0.1 eV of VASP's. Its effect on the slabs is untested.", "warnings": ["Nothing tests how far the two crystals would react in time, or whether this interface could be grown. Other faces, endings or oxygen contents can give very different values."], "caution": "Some of these results are doubtful; see the notes after them.", "substrate": {"formula": "SrZnF4", "space_group": "I4_1/a", "lattice_lengths_A": [5.427, 5.427, 11.55], "face": "(101)", "cells_in_the_ending": 1, "outer_planes_before_relaxing": "F, Zn at 0.4 Å, F at 0.8 Å, F at 1.2 Å", "on_the_relaxed_bare_face": "each element's outermost atom lies at a depth of 0.0 Å for F, 0.8 Å for Zn and 1.4 Å for Sr", "hse06_gap_eV": 7.66, "r2scan_rvv10_gap_without_spin_orbit_coupling_eV": 5.89, "spin_orbit_coupling_included": true, "bare_ionisation_energy_eV": 9.94, "bare_electron_affinity_eV": 2.29}, "film": {"formula": "RuO2", "space_group": "P4_2/mnm", "lattice_lengths_A": [4.469, 4.469, 3.11], "face": "(101)", "cells_in_the_ending": 1, "outer_planes_before_relaxing": "O₂, Ru₂ at 0.8 Å, O₂ at 1.6 Å, O₂ at 2.6 Å", "on_the_relaxed_bare_face": "each element's outermost atom lies at a depth of 0.0 Å for O and 0.8 Å for Ru", "note": "The lattice lengths are the unstrained crystal's, and the bare levels the strained film's.", "bare_work_function_eV": 5.46}, "fit": "3 cells of RuO₂(101) on 2 of SrZnF₄(101), with [10-1] along [010], in 69.3 Å² and 186 atoms; the film is strained by −0.3% and −4.8% in the plane and +2.4% along its normal", "values": {"electron_barrier_eV": 2.86, "hole_barrier_eV": 4.8, "work_of_separation_J_per_m2": 0.94, "shortest_distance_across_A": 1.95, "interface_dipole_eV": 0.32}, "standard_errors": {}, "definitions": {"electron_barrier_eV": "The substrate's conduction edge less the Fermi level.", "hole_barrier_eV": "The Fermi level less the substrate's valence edge.", "work_of_separation_J_per_m2": "The energy to part the interface into two relaxed slabs, with the film still strained.", "shortest_distance_across_A": "The shortest distance between an atom of the substrate and one of the film.", "interface_dipole_eV": "How far joining raises the film's levels against the substrate's, from where a common vacuum level puts them."}, "search": ["the learned potential PET-MAD, with D3's dispersion, relaxed 32 placings, and has a work of separation of 0.92 J/m² for this one", "SrZnF₄ ends, before relaxing and in one cell of its face, in F, Zn at 0.4 Å, F at 0.8 Å, F at 1.2 Å", "RuO₂ ends, before relaxing and in one cell of its face, in O₂, Ru₂ at 0.8 Å, O₂ at 1.6 Å, O₂ at 2.6 Å"], "other_endings": [], "bonding": "shortest distance across 1.95 Å (O–Zn, the film's atom first); contacts within 1.17 times their covalent radii and 0.7 Å of both atoms' shortest: O–Zn 2.9 per nm² at 1.95 Å, Ru–F 4.3 per nm² at 2.03–2.16 Å, O–Sr 1.4 per nm² at 2.57 Å", "structure": {"cell_A": [[5.427, 0.0, 0.0], [0.0, 12.762, 0.0], [0.0, 0.0, 46.08]], "symbols": "F Zn F F Sr F F Sr F F Zn F F Zn F F Sr F F Sr F F Zn F F Zn F F Sr F F Sr F F Zn F F Zn F F Sr F F Sr F F Zn F F Zn F F Sr F F Sr F F Zn F F Zn F F Sr F F Sr F F Zn F F Zn F F Sr F F Sr F F Zn F F Zn F F Sr F F Sr F F Zn F O O Ru Ru O O O O Ru Ru O O O O Ru Ru O O O O Ru Ru O O O O Ru Ru O O O O Ru Ru O O O O Ru Ru O O O O Ru Ru O O O O Ru Ru O O O O Ru Ru O O O O Ru Ru O O O O Ru Ru O O O O Ru Ru O O O O Ru Ru O O O O Ru Ru O O", "substrate_atoms": 96, "positions_from_the_learned_potential_A": [[4.4, 0.72, 7.01], [5.37, 2.12, 7.79], [1.28, 3.64, 7.78], [4.2, 3.66, 8.02], [0.18, 5.72, 8.39], [1.43, 1.21, 8.65], [4.24, 1.17, 9.66], [2.67, 3.14, 9.74], [3.73, 5.38, 10.18], [0.99, 4.76, 10.53], [0.09, 0.46, 10.95], [1.32, 1.88, 11.37], [4.05, 3.1, 11.79], [0.0, 4.38, 12.15], [4.52, 0.29, 12.59], [4.52, 5.87, 12.96], [2.71, 1.77, 13.38], [1.37, 3.86, 13.4], [4.06, 3.44, 14.59], [2.71, 5.53, 14.61], [0.91, 1.43, 15.03], [3.62, 0.63, 15.4], [0.0, 2.92, 15.84], [1.37, 4.21, 16.24], [4.06, 5.39, 16.67], [2.71, 0.31, 17.07], [4.52, 2.59, 17.5], [1.8, 1.79, 17.88], [2.71, 4.07, 18.29], [1.37, 6.17, 18.32], [4.06, 5.75, 19.5], [5.43, 1.46, 19.52], [0.91, 3.74, 19.94], [3.62, 2.94, 20.32], [0.0, 5.23, 20.75], [3.86, 0.21, 21.06], [1.25, 1.41, 21.66], [2.66, 2.66, 21.95], [4.61, 5.09, 22.51], [1.84, 4.11, 22.94], [5.14, 0.16, 23.1], [4.1, 2.37, 23.18], [0.93, 1.69, 24.77], [5.4, 3.85, 24.59], [0.93, 6.1, 24.88], [3.73, 5.05, 25.86], [1.92, 0.3, 25.56], [3.75, 0.94, 26.13], [1.69, 7.1, 7.01], [2.65, 8.51, 7.79], [3.99, 10.02, 7.78], [1.49, 10.04, 8.02], [2.89, 12.1, 8.39], [4.15, 7.59, 8.65], [1.52, 7.55, 9.66], [5.38, 9.52, 9.74], [1.02, 11.76, 10.18], [3.7, 11.14, 10.53], [2.8, 6.84, 10.95], [4.04, 8.26, 11.37], [1.34, 9.48, 11.79], [2.71, 10.76, 12.15], [1.8, 6.67, 12.59], [1.8, 12.25, 12.96], [0.0, 8.15, 13.38], [4.08, 10.24, 13.4], [1.35, 9.82, 14.59], [5.43, 11.91, 14.61], [3.62, 7.81, 15.03], [0.91, 7.01, 15.4], [2.71, 9.3, 15.84], [4.08, 10.59, 16.24], [1.35, 11.77, 16.67], [0.0, 6.69, 17.07], [1.8, 8.97, 17.5], [4.52, 8.17, 17.88], [0.0, 10.45, 18.29], [4.08, 12.55, 18.32], [1.35, 12.13, 19.5], [2.71, 7.84, 19.52], [3.62, 10.12, 19.94], [0.91, 9.32, 20.32], [2.63, 11.52, 20.82], [1.42, 6.48, 21.19], [4.0, 7.84, 21.68], [5.33, 9.26, 21.91], [1.36, 11.0, 22.22], [4.14, 10.6, 22.6], [2.71, 6.4, 23.25], [0.99, 8.46, 23.45], [3.79, 8.24, 24.55], [2.48, 10.3, 24.34], [2.88, 12.6, 23.89], [0.57, 11.67, 24.83], [0.12, 7.83, 25.27], [0.98, 9.43, 26.06], [3.97, 1.14, 39.07], [1.26, 0.82, 39.06], [5.21, 0.02, 38.26], [2.5, 1.93, 38.27], [0.93, 2.92, 37.45], [3.64, 3.28, 37.44], [2.32, 1.18, 36.5], [5.03, 0.77, 36.5], [3.48, 12.65, 35.68], [0.76, 2.06, 35.68], [4.63, 2.89, 34.84], [1.92, 3.32, 34.83], [0.61, 1.21, 33.89], [3.33, 0.75, 33.89], [1.75, 12.67, 33.06], [4.46, 2.04, 33.07], [2.91, 2.89, 32.22], [0.19, 3.31, 32.22], [4.3, 1.19, 31.29], [1.6, 0.77, 31.29], [0.04, 12.69, 30.44], [2.76, 2.04, 30.44], [1.21, 2.91, 29.63], [3.9, 3.31, 29.55], [2.59, 1.15, 28.68], [5.3, 0.85, 28.71], [3.79, 12.65, 27.86], [1.03, 2.17, 27.86], [5.03, 3.05, 27.02], [2.24, 3.28, 27.04], [3.97, 5.39, 39.07], [1.26, 5.07, 39.06], [5.21, 4.27, 38.26], [2.5, 6.19, 38.27], [0.93, 7.18, 37.45], [3.64, 7.53, 37.44], [2.32, 5.43, 36.5], [5.03, 5.02, 36.5], [3.48, 4.15, 35.68], [0.76, 6.31, 35.68], [4.63, 7.14, 34.84], [1.92, 7.57, 34.83], [0.61, 5.46, 33.89], [3.33, 5.0, 33.89], [1.75, 4.16, 33.06], [4.46, 6.29, 33.07], [2.9, 7.14, 32.23], [0.19, 7.57, 32.24], [4.29, 5.43, 31.3], [1.57, 5.01, 31.29], [0.01, 4.17, 30.42], [2.74, 6.26, 30.46], [1.19, 7.14, 29.64], [3.91, 7.54, 29.65], [2.57, 5.38, 28.7], [5.27, 5.07, 28.68], [3.73, 4.14, 27.77], [1.06, 6.36, 27.89], [5.01, 7.24, 27.05], [2.3, 7.46, 27.1], [3.97, 9.65, 39.07], [1.26, 9.32, 39.06], [5.21, 8.52, 38.26], [2.5, 10.44, 38.27], [0.93, 11.43, 37.45], [3.64, 11.79, 37.44], [2.32, 9.69, 36.5], [5.03, 9.28, 36.5], [3.48, 8.4, 35.68], [0.76, 10.57, 35.68], [4.63, 11.4, 34.84], [1.92, 11.82, 34.83], [0.61, 9.71, 33.89], [3.33, 9.25, 33.89], [1.75, 8.42, 33.06], [4.46, 10.55, 33.07], [2.9, 11.4, 32.23], [0.19, 11.82, 32.22], [4.29, 9.69, 31.3], [1.58, 9.28, 31.29], [0.03, 8.43, 30.46], [2.74, 10.55, 30.45], [1.2, 11.42, 29.58], [3.91, 11.83, 29.63], [2.57, 9.67, 28.69], [5.27, 9.28, 28.72], [3.71, 8.33, 27.91], [1.01, 10.55, 27.85], [4.96, 11.44, 27.23], [2.28, 11.75, 26.94]], "relaxed_positions_A": [[4.4, 0.72, 7.01], [5.37, 2.12, 7.79], [1.28, 3.64, 7.78], [4.2, 3.66, 8.02], [0.18, 5.72, 8.39], [1.43, 1.21, 8.65], [4.24, 1.17, 9.66], [2.67, 3.14, 9.74], [3.73, 5.38, 10.18], [0.99, 4.76, 10.53], [0.09, 0.46, 10.95], [1.32, 1.88, 11.37], [4.05, 3.1, 11.79], [0.0, 4.38, 12.15], [4.52, 0.29, 12.59], [4.52, 5.87, 12.96], [2.71, 1.77, 13.38], [1.37, 3.86, 13.4], [4.06, 3.44, 14.59], [2.71, 5.53, 14.61], [0.91, 1.43, 15.03], [3.62, 0.63, 15.4], [0.0, 2.92, 15.84], [1.37, 4.21, 16.24], [4.06, 5.39, 16.67], [2.71, 0.31, 17.07], [4.52, 2.59, 17.5], [1.8, 1.79, 17.88], [2.71, 4.07, 18.29], [1.37, 6.17, 18.32], [4.06, 5.75, 19.5], [5.43, 1.46, 19.52], [0.91, 3.74, 19.94], [3.62, 2.94, 20.32], [0.01, 5.23, 20.77], [3.87, 0.21, 21.03], [1.24, 1.41, 21.64], [2.64, 2.66, 21.94], [4.57, 5.08, 22.49], [1.8, 4.13, 22.89], [5.13, 0.17, 23.1], [4.08, 2.37, 23.15], [0.93, 1.71, 24.71], [5.38, 3.85, 24.57], [0.91, 6.09, 24.88], [3.69, 5.06, 25.78], [1.91, 0.32, 25.53], [3.74, 0.94, 26.06], [1.69, 7.1, 7.01], [2.65, 8.51, 7.79], [3.99, 10.02, 7.78], [1.49, 10.04, 8.02], [2.89, 12.1, 8.39], [4.15, 7.59, 8.65], [1.52, 7.55, 9.66], [5.38, 9.52, 9.74], [1.02, 11.76, 10.18], [3.7, 11.14, 10.53], [2.8, 6.84, 10.95], [4.04, 8.26, 11.37], [1.34, 9.48, 11.79], [2.71, 10.76, 12.15], [1.8, 6.67, 12.59], [1.8, 12.25, 12.96], [0.0, 8.15, 13.38], [4.08, 10.24, 13.4], [1.35, 9.82, 14.59], [5.43, 11.91, 14.61], [3.62, 7.81, 15.03], [0.91, 7.01, 15.4], [2.71, 9.3, 15.84], [4.08, 10.59, 16.24], [1.35, 11.77, 16.67], [0.0, 6.69, 17.07], [1.8, 8.97, 17.5], [4.52, 8.17, 17.88], [0.0, 10.45, 18.29], [4.08, 12.55, 18.32], [1.35, 12.13, 19.5], [2.71, 7.84, 19.52], [3.62, 10.12, 19.94], [0.91, 9.32, 20.32], [2.62, 11.52, 20.84], [1.42, 6.48, 21.19], [4.01, 7.83, 21.67], [5.33, 9.26, 21.93], [1.33, 11.0, 22.21], [4.11, 10.6, 22.57], [2.71, 6.4, 23.28], [1.01, 8.46, 23.44], [3.8, 8.26, 24.52], [2.47, 10.32, 24.34], [2.83, 12.61, 23.82], [0.54, 11.69, 24.84], [0.12, 7.84, 25.25], [0.96, 9.44, 26.03], [3.98, 1.15, 39.03], [1.27, 0.82, 39.03], [5.22, 0.02, 38.23], [2.5, 1.94, 38.23], [0.94, 2.93, 37.41], [3.65, 3.29, 37.41], [2.33, 1.19, 36.47], [5.04, 0.78, 36.47], [3.49, 12.66, 35.65], [0.77, 2.07, 35.65], [4.64, 2.9, 34.8], [1.93, 3.32, 34.8], [0.61, 1.21, 33.85], [3.34, 0.75, 33.85], [1.76, 12.68, 33.03], [4.47, 2.05, 33.03], [2.92, 2.91, 32.18], [0.2, 3.31, 32.19], [4.31, 1.19, 31.26], [1.6, 0.79, 31.25], [0.05, 12.7, 30.4], [2.77, 2.04, 30.4], [1.23, 2.92, 29.59], [3.92, 3.31, 29.51], [2.61, 1.14, 28.65], [5.31, 0.87, 28.67], [3.79, 12.67, 27.8], [1.02, 2.19, 27.82], [5.03, 3.04, 26.98], [2.26, 3.26, 27.03], [3.98, 5.4, 39.03], [1.27, 5.08, 39.03], [5.22, 4.28, 38.23], [2.5, 6.19, 38.23], [0.94, 7.18, 37.41], [3.65, 7.54, 37.41], [2.33, 5.44, 36.47], [5.04, 5.03, 36.47], [3.49, 4.15, 35.65], [0.77, 6.32, 35.65], [4.64, 7.15, 34.8], [1.93, 7.58, 34.8], [0.61, 5.47, 33.85], [3.34, 5.01, 33.85], [1.76, 4.17, 33.03], [4.47, 6.3, 33.03], [2.91, 7.15, 32.19], [0.2, 7.57, 32.2], [4.3, 5.42, 31.26], [1.58, 5.03, 31.26], [0.02, 4.18, 30.39], [2.75, 6.27, 30.42], [1.21, 7.16, 29.59], [3.92, 7.55, 29.61], [2.57, 5.41, 28.65], [5.28, 5.08, 28.65], [3.74, 4.15, 27.74], [1.05, 6.36, 27.84], [4.99, 7.22, 27.02], [2.29, 7.48, 27.06], [3.98, 9.65, 39.03], [1.27, 9.33, 39.03], [5.22, 8.53, 38.23], [2.5, 10.45, 38.23], [0.94, 11.44, 37.41], [3.65, 11.79, 37.41], [2.33, 9.7, 36.47], [5.04, 9.28, 36.47], [3.49, 8.41, 35.65], [0.77, 10.57, 35.65], [4.64, 11.4, 34.8], [1.93, 11.83, 34.8], [0.61, 9.72, 33.85], [3.34, 9.26, 33.85], [1.76, 8.43, 33.03], [4.47, 10.55, 33.03], [2.91, 11.41, 32.19], [0.2, 11.82, 32.18], [4.31, 9.69, 31.26], [1.59, 9.29, 31.26], [0.04, 8.43, 30.42], [2.75, 10.56, 30.42], [1.22, 11.43, 29.55], [3.92, 11.83, 29.59], [2.57, 9.66, 28.66], [5.28, 9.29, 28.68], [3.72, 8.33, 27.85], [1.04, 10.56, 27.83], [5.01, 11.48, 27.25], [2.3, 11.75, 26.9]], "largest_force_eV_per_A": 0.022}, "notes_on_the_results": {"warnings": ["The joined cell has rearranged, moving an atom of F in SrZnF₄ by 1.5 Å, and another search could end elsewhere."]}, "run_times": ["structure search with the learned potential PET-MAD and D3 (186 atoms): 444 s on 16 vCPUs (Intel Xeon).", "r²SCAN+rVV10 potentials and edges of a bulk crystal in our DFT code (12 atoms): 11 s on 16 vCPUs (Intel Xeon).", "HSE06 band edges of a bulk crystal in our DFT code (12 atoms): 19 s on 16 vCPUs (AMD EPYC).", "r²SCAN+rVV10 relaxation of a slab in our DFT code, 3 runs (90 to 186 atoms): 102 to 1,187 s each on 16 vCPUs (Intel Xeon).", "r²SCAN+rVV10 single point of a slab in our DFT code (186 atoms): 515 s on 60 vCPUs (Intel Xeon).", "r²SCAN+rVV10 single point of a slab in our DFT code, 2 runs (90 to 96 atoms): 168 to 197 s each on 16 vCPUs (Intel Xeon)."]}